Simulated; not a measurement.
{"formula": "LaAgZn2", "space_group": "Pnma", "property": "Bader charges", "method": {"name": "r²SCAN, with Bader's analysis of the density", "program": "our DFT code", "known_error": "In our tests on over 100 crystals, our DFT code's and VASP's mean charges of an element differed by 0.01 e in the median, and by about 0.3 e at most, in perchlorates, where our DFT code's match a calculation with all the electrons."}, "notes": ["A Bader charge is not an oxidation state: in a salt it's usually smaller, and in an alloy it also counts how the atoms share the space.", "Our own script averages the atoms' charges, and gives any maximum of the density on a bond between two like atoms of a non-metal or metalloid to those atoms.", "Electrons between the atoms, as in an electride, count as an atom's unless the density has a maximum there."], "caution": "The crystal's structure or ground state is in some doubt; see the notes after the results.", "values": {"mean_charges_e": {"La": 1.39, "Ag": -0.61, "Zn": -0.39}, "mean_basin_volumes_Å3": {"La": 23.0, "Ag": 23.2, "Zn": 18.6}}, "structure": {"cell": {"a": 7.088, "b": 4.538, "c": 10.366}, "sites": [["La", "4c", 0.2142, 0.25, 0.1662], ["Ag", "4c", 0.4693, 0.25, 0.9007], ["Zn", "4c", 0.0934, 0.25, 0.8581], ["Zn", "4c", 0.2949, 0.25, 0.4591]], "relaxed_in": "r²SCAN", "starting_structure": "a guess, made by putting other elements into another crystal's structure, and relaxing or resizing it with learned potentials"}, "ground_state": {"method": "r²SCAN", "program": "our DFT code", "energy_above_hull_meV_per_atom": 10, "magnetic_order": "none"}, "notes_on_the_results": {"notes": ["The remaining notes are on the crystal's structure and ground state.", "Learned potentials relaxed some other structures of this formula and put them higher, and DFT didn't calculate them, so one may still be lower."]}, "run_times": {"this_property": ["Our DFT code, r²SCAN single point with Bader charges (16 atoms, 288 k-points): 15 s on 16 vCPUs (AMD EPYC)."]}}